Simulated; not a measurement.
{"formula": "La6CoGe2S14", "space_group": "P3", "property": "effective masses", "method": {"name": "r²SCAN without spin–orbit coupling or phonons, as the bare bands' conductivity masses, averaged over each edge's carriers at 300 K", "program": "The DFT code and BoltzTraP2 26.3.1", "known_error": "We have no test on magnets or on bands as narrow as its electrons' and holes', whose masses depend strongly on the functional, and whose real carriers often hop as small polarons."}, "notes": ["A carrier's mass is the harmonic mean over directions.", "The distance to the next band is the least at one k-point, among the states within 0.1 eV of the edge.", "A density-of-states mass is that of one band with both spins which would hold as many carriers.", "The moments are held in their order, which a real crystal may have lost at 300 K. Another order, even of nearly the same energy, can halve or double a heavy mass.", "Values are capped at 50 mₑ. A heavier mass is only rough, and the interpolation's noise can make it far too light.", "Coordinates of k are in the reciprocal axes of the conventional cell.", "The remaining notes are on the crystal's structure and ground state.", "r²SCAN can choose the wrong magnetic order, or give one to a crystal that really has none."], "caution": "Some of these results are doubtful; see the notes after them.", "structure": {"cell": {"a": 10.347, "c": 5.85}, "sites": [["La", "3d", 0.1266, 0.3549, 0], ["La", "3d", 0.3555, 0.2302, 0.4986], ["Co", "1a", 0, 0, 0.7328], ["Ge", "1b", "1/3", "2/3", 0.5854], ["Ge", "1c", "2/3", "1/3", 0.0792], ["S", "1b", "1/3", "2/3", 0.2129], ["S", "1c", "2/3", "1/3", 0.7071], ["S", "3d", 0.0836, 0.2401, 0.4997], ["S", "3d", 0.1073, 0.5849, 0.7324], ["S", "3d", 0.2396, 0.1533, 0.9664], ["S", "3d", 0.5206, 0.1076, 0.2272]], "relaxed_in": "r²SCAN", "starting_structure": "a guess, made by putting other elements into another crystal's structure, and relaxing or resizing it with learned potentials"}, "values": {"electron_mass_mₑ": "over 50", "electron_masses_by_direction_mₑ": {"in the ab plane": "over 50", "along c": "over 50"}, "electron_density_of_states_mass_mₑ": 8.7, "effective_density_of_conduction_states_at_300_K_per_cm3": 6.4e+20, "conduction_bottom_at": "A", "distance_to_the_next_conduction_band_of_its_spin_eV": 0.59, "distance_to_the_conduction_bottom_of_the_other_spin_eV": 0.81, "hole_mass_mₑ": 3.7, "hole_masses_by_direction_mₑ": {"in the ab plane": 3.5, "along c": 4.2}, "hole_density_of_states_mass_mₑ": 4.3, "effective_density_of_valence_states_at_300_K_per_cm3": 2.2e+20, "valence_top_at": "M", "distance_to_the_next_valence_band_of_its_spin_eV": 0.02, "distance_to_the_valence_top_of_the_other_spin_eV": 0.03}, "ground_state": {"method": "r²SCAN", "program": "dft", "energy_above_hull_meV_per_atom": 0, "magnetic_order": "ferromagnetic", "kind_of_order_is_decided_in_this_method": false}, "notes_on_the_results": {"notes": ["Electrons, whose edge lies at A: 110 mₑ in the ab plane and 71 along c, with a harmonic mean of 92. Their density-of-states mass, that of one band with both spins which would hold as many carriers as all their valleys do, is 8.66 mₑ. At the edge's own wavevector, the next band of its spin lies 0.73 eV higher. Among the states within 0.1 eV of the edge, that vertical distance falls to about 0.59 eV. The other spin's edge lies about 0.81 eV higher.", "HSE06 puts the conduction bottom near k = (0.29, 0.29, 0.01), so the electrons' masses may differ from these.", "The gap of these bands, 1.34 eV, is well under HSE06's, 2.80, but HSE06 can overstate the gaps of such compounds, so either may be the nearer.", "The remaining notes are on the crystal's structure and ground state.", "The magnetic order is undecided, since the lowest states are too close to rank with confidence.", "Without a U, the gap in r²SCAN of a compound with moments on an open d shell can be several times too narrow."]}, "run_times": {"this_property": ["r²SCAN single point with band energies, 5 runs (23 atoms, 128 k-points, spin-polarised): from 58 s (bands at 22 k-points) to 4.7 min (bands at 320 k-points) on 16 vCPUs (AMD EPYC), summing to 16 min.", "BoltzTraP2, band interpolation and Boltzmann transport (23 atoms, 11 bands, 319 irreducible k-points): 4 s on 4 vCPUs (AMD EPYC).", "Together these used 4.2 vCPU-hours."]}}